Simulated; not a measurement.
{"series": "Ideal strengths of fcc Pt", "what_changes": "the load", "about": "These values are gathered from the members' own records, and the series may have further members that aren't given here. A pair of members is compared in the methods that have both. The methods disagree on it if two put it in opposite orders, each by more than any stated margin, and it's otherwise too close to tell if one is within that margin. Signs are counted likewise. A percentage is null where the mean size is within the margin. Agreement between methods doesn't show that they're right.", "quantities": [{"quantity": "the peak stress, in GPa", "methods_and_checks": [{"for": ["tension along [1 0 0]", "tension along [1 1 0]", "tension along [1 1 1]"], "about": "The ideal strength is the first peak of the true stress against the engineering strain, along a path that keeps the cell's periodicity and the symmetry that the load leaves. It is an upper bound for a crystal with no defects, and real ones usually fail far below it. Each functional followed its own path in VASP 6.6.1 (a patched build). On the cases calculated so far, the main method missed its check against published measurements, most of them taken from abstracts or at second hand: the limit in tension should be at least the strength of the best whiskers, nanowires and sheets, and was 2.4 times that at the median of 31 axes. But it was over 10% below in 5, mostly fcc metals along [1 1 0], whose measurements are themselves doubtful. Over all, the order was right in 84% of the pairs whose measurements differ by over 30%."}, {"for": ["shear on (0 0 1) along [1 0 0]", "shear on (0 0 1) along [1 1 0]", "shear on (1 1 0) along [0 0 1]", "shear on (1 1 0) along [1 -1 0]", "shear on (1 1 1) along [-1 -1 2]", "shear on (1 1 1) along [1 -1 0]", "shear on (1 1 1) along [1 1 -2]"], "about": "The ideal strength is the first peak of the true stress against the engineering strain, along a path that keeps the cell's periodicity and the symmetry that the load leaves. It is an upper bound for a crystal with no defects, and real ones usually fail far below it. Each functional followed its own path in VASP 6.6.1 (a patched build). On the cases calculated so far, the main method missed its check against published measurements, most of them taken from abstracts or at second hand: a crystal's lowest limit in shear differed from the stress at an indenter's first pop-in by 38% (1.9 GPa) at the median of 22 crystals, and was the higher in 12, and the order was right in 83% of the pairs whose measurements differ by over 30%."}], "members": [{"member": "tension along [1 0 0]", "note": "In r²SCAN the path becomes unstable at about 6.0% strain and 8.31 GPa, which is 29% of its highest stress, by a long elastic wave that runs along about (1, 0, 0) in x, y and z and moves the atoms along (0, 0, 1). Beyond that the crystal would leave this path. It may fail there, or turn into a less symmetric form that carries more, which wasn't followed. r²SCAN gives the unstrained Pt moments of up to 0.41 μB, which lower it by 3 meV an atom. It isn't a ferromagnet, so that was taken as the functional's error, and its own atoms were given no moments. Pt's strength depends on the smearing. In a test of one shear in PBEsol, raising that from 0.2 to 0.35 eV raised the peak by 14%.", "r2SCAN": 28.5, "PBEsol": 32.4, "RPBE": 25.0}, {"member": "tension along [1 1 0]", "note": "r²SCAN gives the unstrained Pt moments of up to 0.41 μB, which lower it by 3 meV an atom. It isn't a ferromagnet, so that was taken as the functional's error, and its own atoms were given no moments. Pt's strength depends on the smearing. In a test of one shear in PBEsol, raising that from 0.2 to 0.35 eV raised the peak by 14%.", "r2SCAN": 1.71, "PBEsol": 2.89, "RPBE": 1.97}, {"member": "tension along [1 1 1]", "note": "In r²SCAN the path becomes unstable at about 4.4% strain and 6.48 GPa, which is 28% of its highest stress, by a long elastic wave that runs along about (1, 0, 0) in x, y and z and moves the atoms along (0, 0.1, -1). Beyond that the crystal would leave this path. It may fail there, or turn into a less symmetric form that carries more, which wasn't followed. r²SCAN gives the unstrained Pt moments of up to 0.41 μB, which lower it by 3 meV an atom. It isn't a ferromagnet, so that was taken as the functional's error, and its own atoms were given no moments. Pt's strength depends on the smearing. In a test of one shear in PBEsol, raising that from 0.2 to 0.35 eV raised the peak by 14%.", "r2SCAN": 22.8, "PBEsol": 26.8, "RPBE": 19.9}, {"member": "shear on (0 0 1) along [1 0 0]", "note": "r²SCAN gives the unstrained Pt moments of up to 0.41 μB, which lower it by 3 meV an atom. It isn't a ferromagnet, so that was taken as the functional's error, and its own atoms were given no moments. The peak in r²SCAN is under 1.5 GPa. The k-mesh can move a metal's stress by a few tenths of a GPa, so it is rough, and may be a ripple that hides a later peak. Pt's strength depends on the smearing. In a test of one shear in PBEsol, raising that from 0.2 to 0.35 eV raised the peak by 14%.", "r2SCAN": 1.45, "PBEsol": 2.5, "RPBE": 1.68}, {"member": "shear on (0 0 1) along [1 1 0]", "note": "In r²SCAN the path becomes unstable at about 5.3% strain and 2.38 GPa, which is 59% of its highest stress, by a long elastic wave that runs along about (0, -1, 0) in x, y and z and moves the atoms along (0.8, 0, 0.6). Beyond that the crystal would leave this path. It may fail there, or turn into a less symmetric form that carries more, which wasn't followed. r²SCAN gives the unstrained Pt moments of up to 0.41 μB, which lower it by 3 meV an atom. It isn't a ferromagnet, so that was taken as the functional's error, and its own atoms were given no moments. Pt's strength depends on the smearing. In a test of one shear in PBEsol, raising that from 0.2 to 0.35 eV raised the peak by 14%.", "r2SCAN": 4.06, "PBEsol": 6.14, "RPBE": 4.28}, {"member": "shear on (1 1 0) along [0 0 1]", "note": "In r²SCAN the path becomes unstable at about 5.4% strain and 2.63 GPa, which is 52% of its highest stress, by a long elastic wave that runs along about (0, -1, 0) in x, y and z and moves the atoms along (0.7, 0, 0.7). Beyond that the crystal would leave this path. It may fail there, or turn into a less symmetric form that carries more, which wasn't followed. r²SCAN gives the unstrained Pt moments of up to 0.41 μB, which lower it by 3 meV an atom. It isn't a ferromagnet, so that was taken as the functional's error, and its own atoms were given no moments. Pt's strength depends on the smearing. In a test of one shear in PBEsol, raising that from 0.2 to 0.35 eV raised the peak by 14%.", "r2SCAN": 5.06, "PBEsol": 7.99, "RPBE": 5.45}, {"member": "shear on (1 1 0) along [1 -1 0]", "note": "In r²SCAN the path becomes unstable at about 5.1% strain and 1.89 GPa, which is 47% of its highest stress, by a long elastic wave that runs along about (0, -1, 0) in x, y and z and moves the atoms along (0.7, 0, 0.7). Beyond that the crystal would leave this path. It may fail there, or turn into a less symmetric form that carries more, which wasn't followed. r²SCAN gives the unstrained Pt moments of up to 0.41 μB, which lower it by 3 meV an atom. It isn't a ferromagnet, so that was taken as the functional's error, and its own atoms were given no moments. Pt's strength depends on the smearing. In a test of one shear in PBEsol, raising that from 0.2 to 0.35 eV raised the peak by 14%.", "r2SCAN": 4.04, "PBEsol": 4.8, "RPBE": 3.69}, {"member": "shear on (1 1 1) along [-1 -1 2]", "note": "In r²SCAN the path becomes unstable at about 5.6% strain and 2.53 GPa, which is 63% of its highest stress, by a long elastic wave that runs along about (0, -1, 0) in x, y and z and moves the atoms along (0.2, 0, 1). Beyond that the crystal would leave this path. It may fail there, or turn into a less symmetric form that carries more, which wasn't followed. r²SCAN gives the unstrained Pt moments of up to 0.41 μB, which lower it by 3 meV an atom. It isn't a ferromagnet, so that was taken as the functional's error, and its own atoms were given no moments. Pt's strength depends on the smearing. In a test of one shear in PBEsol, raising that from 0.2 to 0.35 eV raised the peak by 14%.", "r2SCAN": 4.05, "PBEsol": 6.25, "RPBE": 4.35}, {"member": "shear on (1 1 1) along [1 -1 0]", "note": "r²SCAN gives the unstrained Pt moments of up to 0.41 μB, which lower it by 3 meV an atom. It isn't a ferromagnet, so that was taken as the functional's error, and its own atoms were given no moments. The peak in r²SCAN and RPBE is under 1.5 GPa. The k-mesh can move a metal's stress by a few tenths of a GPa, so it is rough, and may be a ripple that hides a later peak. Pt's strength depends on the smearing. In a test of one shear in PBEsol, raising that from 0.2 to 0.35 eV raised the peak by 14%.", "r2SCAN": 1.25, "PBEsol": 2.06, "RPBE": 1.42}, {"member": "shear on (1 1 1) along [1 1 -2]", "note": "r²SCAN gives the unstrained Pt moments of up to 0.41 μB, which lower it by 3 meV an atom. It isn't a ferromagnet, so that was taken as the functional's error, and its own atoms were given no moments. The peak in r²SCAN and RPBE is under 1.5 GPa. The k-mesh can move a metal's stress by a few tenths of a GPa, so it is rough, and may be a ripple that hides a later peak. At the highest stress, r²SCAN has a state with moments of up to 0.32 μB that is 1.0 meV an atom lower. On the same structure its stress is about 1.61 GPa, against 1.07 without spin. Pt's strength depends on the smearing. In a test of one shear in PBEsol, raising that from 0.2 to 0.35 eV raised the peak by 14%.", "r2SCAN": 1.07, "PBEsol": 1.78, "RPBE": 1.22}], "agreement": {"margin": 0.2, "all methods": {"on_each_member's_sign": {"agree": 10, "disagree": 0}, "on_each_pair's_order": {"agree": 40, "disagree": 0, "too_close_to_tell": 5}}, "PBEsol against r2SCAN": {"on_each_member's_sign": {"agree": 10, "disagree": 0}, "on_each_pair's_order": {"agree": 40, "disagree": 0, "too_close_to_tell": 5}, "mean_difference": 1.96, "mean_absolute_difference_as_percent_of_the_mean_size": 26.5, "mean_absolute_difference_in_changes_between_members_as_percent_of_their_mean_size": 15.7}, "RPBE against r2SCAN": {"on_each_member's_sign": {"agree": 10, "disagree": 0}, "on_each_pair's_order": {"agree": 40, "disagree": 0, "too_close_to_tell": 5}, "mean_difference": -0.503, "mean_absolute_difference_as_percent_of_the_mean_size": 11.4, "mean_absolute_difference_in_changes_between_members_as_percent_of_their_mean_size": 14.4}}}, {"quantity": "the strain at the peak, in per cent", "methods_and_checks": [{"for": ["tension along [1 0 0]", "tension along [1 1 0]", "tension along [1 1 1]"], "about": "The ideal strength is the first peak of the true stress against the engineering strain, along a path that keeps the cell's periodicity and the symmetry that the load leaves. It is an upper bound for a crystal with no defects, and real ones usually fail far below it. Each functional followed its own path in VASP 6.6.1 (a patched build). On the cases calculated so far, the main method missed its check against published measurements, most of them taken from abstracts or at second hand: the limit in tension should be at least the strength of the best whiskers, nanowires and sheets, and was 2.4 times that at the median of 31 axes. But it was over 10% below in 5, mostly fcc metals along [1 1 0], whose measurements are themselves doubtful. Over all, the order was right in 84% of the pairs whose measurements differ by over 30%."}, {"for": ["shear on (0 0 1) along [1 0 0]", "shear on (0 0 1) along [1 1 0]", "shear on (1 1 0) along [0 0 1]", "shear on (1 1 0) along [1 -1 0]", "shear on (1 1 1) along [-1 -1 2]", "shear on (1 1 1) along [1 -1 0]", "shear on (1 1 1) along [1 1 -2]"], "about": "The ideal strength is the first peak of the true stress against the engineering strain, along a path that keeps the cell's periodicity and the symmetry that the load leaves. It is an upper bound for a crystal with no defects, and real ones usually fail far below it. Each functional followed its own path in VASP 6.6.1 (a patched build). On the cases calculated so far, the main method missed its check against published measurements, most of them taken from abstracts or at second hand: a crystal's lowest limit in shear differed from the stress at an indenter's first pop-in by 38% (1.9 GPa) at the median of 22 crystals, and was the higher in 12, and the order was right in 83% of the pairs whose measurements differ by over 30%."}], "members": [{"member": "tension along [1 0 0]", "note": "In r²SCAN the path becomes unstable at about 6.0% strain and 8.31 GPa, which is 29% of its highest stress, by a long elastic wave that runs along about (1, 0, 0) in x, y and z and moves the atoms along (0, 0, 1). Beyond that the crystal would leave this path. It may fail there, or turn into a less symmetric form that carries more, which wasn't followed. r²SCAN gives the unstrained Pt moments of up to 0.41 μB, which lower it by 3 meV an atom. It isn't a ferromagnet, so that was taken as the functional's error, and its own atoms were given no moments. Pt's strength depends on the smearing. In a test of one shear in PBEsol, raising that from 0.2 to 0.35 eV raised the peak by 14%.", "r2SCAN": 30.0, "PBEsol": 32.5, "RPBE": 30.0}, {"member": "tension along [1 1 0]", "note": "r²SCAN gives the unstrained Pt moments of up to 0.41 μB, which lower it by 3 meV an atom. It isn't a ferromagnet, so that was taken as the functional's error, and its own atoms were given no moments. Pt's strength depends on the smearing. In a test of one shear in PBEsol, raising that from 0.2 to 0.35 eV raised the peak by 14%.", "r2SCAN": 3.0, "PBEsol": 3.8, "RPBE": 3.4}, {"member": "tension along [1 1 1]", "note": "In r²SCAN the path becomes unstable at about 4.4% strain and 6.48 GPa, which is 28% of its highest stress, by a long elastic wave that runs along about (1, 0, 0) in x, y and z and moves the atoms along (0, 0.1, -1). Beyond that the crystal would leave this path. It may fail there, or turn into a less symmetric form that carries more, which wasn't followed. r²SCAN gives the unstrained Pt moments of up to 0.41 μB, which lower it by 3 meV an atom. It isn't a ferromagnet, so that was taken as the functional's error, and its own atoms were given no moments. Pt's strength depends on the smearing. In a test of one shear in PBEsol, raising that from 0.2 to 0.35 eV raised the peak by 14%.", "r2SCAN": 25.0, "PBEsol": 22.5, "RPBE": 22.5}, {"member": "shear on (0 0 1) along [1 0 0]", "note": "r²SCAN gives the unstrained Pt moments of up to 0.41 μB, which lower it by 3 meV an atom. It isn't a ferromagnet, so that was taken as the functional's error, and its own atoms were given no moments. The peak in r²SCAN is under 1.5 GPa. The k-mesh can move a metal's stress by a few tenths of a GPa, so it is rough, and may be a ripple that hides a later peak. Pt's strength depends on the smearing. In a test of one shear in PBEsol, raising that from 0.2 to 0.35 eV raised the peak by 14%.", "r2SCAN": 4.7, "PBEsol": 5.7, "RPBE": 5.2}, {"member": "shear on (0 0 1) along [1 1 0]", "note": "In r²SCAN the path becomes unstable at about 5.3% strain and 2.38 GPa, which is 59% of its highest stress, by a long elastic wave that runs along about (0, -1, 0) in x, y and z and moves the atoms along (0.8, 0, 0.6). Beyond that the crystal would leave this path. It may fail there, or turn into a less symmetric form that carries more, which wasn't followed. r²SCAN gives the unstrained Pt moments of up to 0.41 μB, which lower it by 3 meV an atom. It isn't a ferromagnet, so that was taken as the functional's error, and its own atoms were given no moments. Pt's strength depends on the smearing. In a test of one shear in PBEsol, raising that from 0.2 to 0.35 eV raised the peak by 14%.", "r2SCAN": 14.0, "PBEsol": 15.8, "RPBE": 15.4}, {"member": "shear on (1 1 0) along [0 0 1]", "note": "In r²SCAN the path becomes unstable at about 5.4% strain and 2.63 GPa, which is 52% of its highest stress, by a long elastic wave that runs along about (0, -1, 0) in x, y and z and moves the atoms along (0.7, 0, 0.7). Beyond that the crystal would leave this path. It may fail there, or turn into a less symmetric form that carries more, which wasn't followed. r²SCAN gives the unstrained Pt moments of up to 0.41 μB, which lower it by 3 meV an atom. It isn't a ferromagnet, so that was taken as the functional's error, and its own atoms were given no moments. Pt's strength depends on the smearing. In a test of one shear in PBEsol, raising that from 0.2 to 0.35 eV raised the peak by 14%.", "r2SCAN": 14.0, "PBEsol": 17.5, "RPBE": 16.0}, {"member": "shear on (1 1 0) along [1 -1 0]", "note": "In r²SCAN the path becomes unstable at about 5.1% strain and 1.89 GPa, which is 47% of its highest stress, by a long elastic wave that runs along about (0, -1, 0) in x, y and z and moves the atoms along (0.7, 0, 0.7). Beyond that the crystal would leave this path. It may fail there, or turn into a less symmetric form that carries more, which wasn't followed. r²SCAN gives the unstrained Pt moments of up to 0.41 μB, which lower it by 3 meV an atom. It isn't a ferromagnet, so that was taken as the functional's error, and its own atoms were given no moments. Pt's strength depends on the smearing. In a test of one shear in PBEsol, raising that from 0.2 to 0.35 eV raised the peak by 14%.", "r2SCAN": 21.0, "PBEsol": 21.0, "RPBE": 21.0}, {"member": "shear on (1 1 1) along [-1 -1 2]", "note": "In r²SCAN the path becomes unstable at about 5.6% strain and 2.53 GPa, which is 63% of its highest stress, by a long elastic wave that runs along about (0, -1, 0) in x, y and z and moves the atoms along (0.2, 0, 1). Beyond that the crystal would leave this path. It may fail there, or turn into a less symmetric form that carries more, which wasn't followed. r²SCAN gives the unstrained Pt moments of up to 0.41 μB, which lower it by 3 meV an atom. It isn't a ferromagnet, so that was taken as the functional's error, and its own atoms were given no moments. Pt's strength depends on the smearing. In a test of one shear in PBEsol, raising that from 0.2 to 0.35 eV raised the peak by 14%.", "r2SCAN": 14.0, "PBEsol": 17.5, "RPBE": 16.2}, {"member": "shear on (1 1 1) along [1 -1 0]", "note": "r²SCAN gives the unstrained Pt moments of up to 0.41 μB, which lower it by 3 meV an atom. It isn't a ferromagnet, so that was taken as the functional's error, and its own atoms were given no moments. The peak in r²SCAN and RPBE is under 1.5 GPa. The k-mesh can move a metal's stress by a few tenths of a GPa, so it is rough, and may be a ripple that hides a later peak. Pt's strength depends on the smearing. In a test of one shear in PBEsol, raising that from 0.2 to 0.35 eV raised the peak by 14%.", "r2SCAN": 4.4, "PBEsol": 5.6, "RPBE": 5.2}, {"member": "shear on (1 1 1) along [1 1 -2]", "note": "r²SCAN gives the unstrained Pt moments of up to 0.41 μB, which lower it by 3 meV an atom. It isn't a ferromagnet, so that was taken as the functional's error, and its own atoms were given no moments. The peak in r²SCAN and RPBE is under 1.5 GPa. The k-mesh can move a metal's stress by a few tenths of a GPa, so it is rough, and may be a ripple that hides a later peak. At the highest stress, r²SCAN has a state with moments of up to 0.32 μB that is 1.0 meV an atom lower. On the same structure its stress is about 1.61 GPa, against 1.07 without spin. Pt's strength depends on the smearing. In a test of one shear in PBEsol, raising that from 0.2 to 0.35 eV raised the peak by 14%.", "r2SCAN": 4.4, "PBEsol": 5.8, "RPBE": 5.2}], "agreement": {"margin": 2.0, "all methods": {"on_each_member's_sign": {"agree": 10, "disagree": 0}, "on_each_pair's_order": {"agree": 35, "disagree": 0, "too_close_to_tell": 10}}, "PBEsol against r2SCAN": {"on_each_member's_sign": {"agree": 10, "disagree": 0}, "on_each_pair's_order": {"agree": 35, "disagree": 0, "too_close_to_tell": 10}, "mean_difference": 1.32, "mean_absolute_difference_as_percent_of_the_mean_size": 13.5, "mean_absolute_difference_in_changes_between_members_as_percent_of_their_mean_size": 18.0}, "RPBE against r2SCAN": {"on_each_member's_sign": {"agree": 10, "disagree": 0}, "on_each_pair's_order": {"agree": 35, "disagree": 0, "too_close_to_tell": 10}, "mean_difference": 0.56, "mean_absolute_difference_as_percent_of_the_mean_size": 7.9, "mean_absolute_difference_in_changes_between_members_as_percent_of_their_mean_size": 13.0}}}]}